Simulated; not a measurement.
{"series": "Core-level shifts of Rh in 4H-SiC", "what_changes": "its site, its partner and the charge", "about": "These values are gathered from the members' own records, and the series may have further members that aren't given here. A pair of members is compared in the methods that have both. The methods disagree on it if two put it in opposite orders, each by more than any stated margin, and it's otherwise too close to tell if one is within that margin. Signs are counted likewise. A percentage is null where the mean size is within the margin. Agreement between methods doesn't show that they're right.", "quantities": [{"quantity": "its Rh 3d shift, against the line of Rh_i(-1) in the same crystal, in eV", "methods_and_checks": ["Each is a ΔSCF shift in VASP, with a whole core hole, on r²SCAN's structure in a cell of 160 sites, and is positive for a higher binding energy. A small v is a vacancy. This method missed its lab check: r²SCAN's shifts of hosts' atoms were a mean 56% off those measured for the same bonds at surfaces, at interfaces and in films, mostly too large at charged defects and too small at neutral ones, and its shifts of guests were 89% off. That of Si–H in silicon had the wrong sign, and no metal's line was checked."], "members": [{"member": "Rh_Si(+1)", "note": "The Rh has 4 C at 1.97 to 2.00 Å. The site of Si that holds Rh is of kind 2 of 2, which has 4 C at 1.89 to 1.90 Å in the perfect crystal.", "r²SCAN": 2.84, "HSE06": 3.17, "PBEsol": 2.43}, {"member": "Rh_i(+3)", "note": "The Rh has 6 C at 2.16 to 2.20 Å and 6 Si at 2.18 to 2.67 Å. With the hole the far atoms feel only part of the charge that they do of a hole in the perfect crystal (56% in r²SCAN and 52% in PBEsol). So some charge may have fallen towards that hole, or another final state may lie close by, and this shift is less sure.", "r²SCAN": 4.28, "HSE06": 4.82, "PBEsol": 3.86}], "agreement": {"margin": 0.1, "all methods": {"on_each_member's_sign": {"agree": 2, "disagree": 0}, "on_each_pair's_order": {"agree": 1, "disagree": 0}}, "HSE06 against r²SCAN": {"on_each_member's_sign": {"agree": 2, "disagree": 0}, "on_each_pair's_order": {"agree": 1, "disagree": 0}, "mean_difference": 0.435, "mean_absolute_difference_as_percent_of_the_mean_size": 12.2, "mean_absolute_difference_in_changes_between_members_as_percent_of_their_mean_size": 14.6}, "PBEsol against r²SCAN": {"on_each_member's_sign": {"agree": 2, "disagree": 0}, "on_each_pair's_order": {"agree": 1, "disagree": 0}, "mean_difference": -0.415, "mean_absolute_difference_as_percent_of_the_mean_size": 11.7, "mean_absolute_difference_in_changes_between_members_as_percent_of_their_mean_size": 0.7}}}]}